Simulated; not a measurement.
{"material": "P-3m1 SiTe₂(01-11) on P4/nmm CaHBr(001)", "family": "metals on semiconductors and insulators", "design": {"substrate": "CaHBr", "film": "SiTe2", "fit": 1}, "method": "One abrupt interface between two stoichiometric slabs in vacuum, at 0 K, with the film strained to the substrate. Indices are on the axes of each space group's standard setting. Each crystal was relaxed beforehand in r²SCAN+rVV10 in VASP. The learned potential PET-MAD ranked its faces and endings, and with D3 chose the arrangement, and but for magnetic metals and some other magnets set the film's thinning and inner displacements and each slab's far face, which DFT holds as they are. r²SCAN+rVV10 in our DFT code (PAW, 480 eV, dipole correction) relaxed up to 6 Å on each side of the interface, and the same atoms of each slab alone, for up to three pairs of endings. The values are those of the pair with the highest work of separation less the cost of its two cuts, which is the potential's less what the bare slabs gain in DFT. Band edges are those of the unstrained bulk crystals in HSE06, plus any spin–orbit shift from r²SCAN in VASP, lined up by the atoms' potentials in each slab's middle, and followed to the interface along any field there.", "check_against_measurements": {"summary": "The barriers were compared with published measurements on 249 pairs, whatever face was measured and with a pair's two barriers related by its measured gap, and were 0.45 eV off for electrons and 0.53 for holes (root mean square), with the largest misses on wide gaps. Their differences between two substrates under one metal beat predicting none, though for electrons only narrowly without the gaps of over 5 eV, but those between two metals on one substrate didn't: they were 0.44 eV off against 0.38, though 70% of those measured at 0.2 eV or more had the right sign. The works were compared with those of 62 pairs, mostly from liquid drops on ceramics or glass and then raised by 28% (the median by which the solid metals' calculated surface energies exceed their liquids' measured surface tensions), and were 0.76 J/m² too high on average, most of all on nitrides, SiC and diamond, and their differences were worse than predicting none (1.04 against 0.54 J/m²). The dipole is unchecked. Where two metals' barriers were calculated to differ by 0.65 eV or more, the measured difference was typically a third of that, so a ranking of metals is the calculation's, and may not hold in real contacts. The 25 electron barriers that were calculated at 0.6 eV or less, with 1.5 eV or more for holes, were 0.5 eV too low on average. About a fifth of the library was added after this comparison: most of its magnets, ordered alloys and semimetals, every crystal of over 24 atoms, and those with Pr, Nd or a noble gas. Eleven electron barriers with those metals, seven of them Cr's, were then 0.77 eV off, or 0.43 without Cr on BN, which was 2.2 eV too low. Three more were stopped unfinished.", "properties": {"electron barrier": {"bar": "missed, with an error in a change of substrate of 0.63 eV, against a bar of 0.40 and 1.31 for predicting no change", "least_change_taken_as_resolved": "0.65 eV"}, "hole barrier": {"bar": "missed, with an error in a change of substrate of 0.80 eV, against a bar of 0.40 and 1.71 for predicting no change", "least_change_taken_as_resolved": "0.8 eV"}}, "failed": {"a barrier's change between two metals on one substrate": "an error of 0.44 eV, against a bar of 0.40 and 0.38 for predicting no change", "work of separation": "an error in a change of 1.04 J/m², against a bar of 0.45 and 0.54 for predicting no change"}}, "known_limit": "Against measurements of liquid metals on crystals with a gap, this method's works of separation did worse than predicting no change. They are those of ideal, clean faces, and can be many times the measured ones, above all on diamond, SiC and nitrides.", "warnings": ["Nothing tests how far the two crystals would react in time, or whether this interface could be grown. Other faces, endings or oxygen contents can give very different values."], "caution": "Some of these results are doubtful; see the notes after them.", "substrate": {"formula": "CaHBr", "space_group": "P4/nmm", "lattice_lengths_A": [3.84, 3.84, 7.88], "face": "(001)", "cells_in_the_ending": 1, "outer_planes_before_relaxing": "Br, Ca at 1.3 Å, H₂ at 2.6 Å", "on_the_relaxed_bare_face": "each element's outermost atom lies at a depth of 0.0 Å for Br, 1.4 Å for Ca and 2.6 Å for H", "hse06_gap_eV": 5.15, "r2scan_rvv10_gap_without_spin_orbit_coupling_eV": 4.43, "spin_orbit_coupling_included": true, "bare_ionisation_energy_eV": 7.41, "bare_electron_affinity_eV": 2.26}, "film": {"formula": "SiTe2", "space_group": "P-3m1", "lattice_lengths_A": [3.786, 3.786, 6.783], "face": "(01-11)", "cells_in_the_ending": 1, "outer_planes_before_relaxing": "SiTe, Te at 0.6 Å, SiTe at 3.1 Å", "on_the_relaxed_bare_face": "each element's outermost atom lies at a depth of 0.0 Å for Te and 1.0 Å for Si", "note": "The lattice lengths are the unstrained crystal's, and the bare levels the strained film's.", "bare_work_function_eV": 4.68}, "fit": "2 cells of SiTe₂(01-11) on 4 of CaHBr(001), with [2-1-10] along [100], in 59.0 Å² and 96 atoms; the film is strained by +2.0% and +1.4% in the plane and −1.2% along its normal", "values": {"electron_barrier_eV": 2.52, "hole_barrier_eV": 2.64, "work_of_separation_J_per_m2": 0.24, "shortest_distance_across_A": 3.62, "interface_dipole_eV": -0.1}, "standard_errors": {}, "definitions": {"electron_barrier_eV": "The substrate's conduction edge less the Fermi level.", "hole_barrier_eV": "The Fermi level less the substrate's valence edge.", "work_of_separation_J_per_m2": "The energy to part the interface into two relaxed slabs, with the film still strained.", "shortest_distance_across_A": "The shortest distance between an atom of the substrate and one of the film.", "interface_dipole_eV": "How far joining raises the film's levels against the substrate's, from where a common vacuum level puts them."}, "search": ["the learned potential PET-MAD, with D3's dispersion, relaxed 32 placings, and has a work of separation of 0.26 J/m² for this one", "CaHBr ends, before relaxing and in one cell of its face, in Br, Ca at 1.3 Å, H₂ at 2.6 Å", "SiTe₂ ends, before relaxing and in one cell of its face, in SiTe, Te at 0.6 Å, SiTe at 3.1 Å"], "other_endings": [], "bonding": "shortest distance across 3.62 Å (Te–Br, the film's atom first); contacts within 1.17 times their covalent radii and 0.7 Å of both atoms' shortest: none", "structure": {"cell_A": [[3.84, 0.0, 0.0], [0.0, 15.362, 0.0], [0.0, 0.0, 48.0]], "symbols": "Br Ca H H Ca Br Br Ca H H Ca Br Br Ca H H Ca Br Br Ca H H Ca Br Br Ca H H Ca Br Br Ca H H Ca Br Br Ca H H Ca Br Br Ca H H Ca Br Br Ca H H Ca Br Br Ca H H Ca Br Br Ca H H Ca Br Br Ca H H Ca Br Te Si Te Te Si Te Te Si Te Te Si Te Te Si Te Te Si Te Te Si Te Te Si Te", "substrate_atoms": 72, "positions_from_the_learned_potential_A": [[1.92, 0.0, 6.98], [3.84, 1.92, 8.34], [3.84, 0.0, 9.63], [1.91, 1.92, 9.63], [1.91, 0.0, 10.92], [0.0, 1.92, 12.22], [1.92, 0.0, 14.89], [0.0, 1.92, 16.2], [0.0, 0.0, 17.5], [1.92, 1.92, 17.5], [1.92, 0.0, 18.79], [0.0, 1.92, 20.1], [1.92, 0.0, 22.77], [0.0, 1.91, 24.09], [0.01, 15.36, 25.39], [1.93, 1.9, 25.37], [1.94, 15.35, 26.72], [0.03, 1.96, 27.96], [1.92, 3.84, 6.98], [3.84, 5.76, 8.34], [3.84, 3.84, 9.63], [1.91, 5.76, 9.63], [1.91, 3.84, 10.92], [0.0, 5.76, 12.22], [1.92, 3.84, 14.89], [0.0, 5.76, 16.2], [0.0, 3.84, 17.5], [1.92, 5.76, 17.5], [1.92, 3.84, 18.79], [0.0, 5.76, 20.1], [1.92, 3.84, 22.77], [3.84, 5.77, 24.09], [0.0, 3.83, 25.34], [1.91, 5.77, 25.36], [1.92, 3.84, 26.61], [3.82, 5.71, 27.93], [1.92, 7.69, 6.98], [3.84, 9.6, 8.34], [3.84, 7.68, 9.63], [1.91, 9.6, 9.63], [1.91, 7.68, 10.92], [0.0, 9.6, 12.22], [1.92, 7.68, 14.89], [0.0, 9.6, 16.2], [0.0, 7.68, 17.5], [1.92, 9.6, 17.5], [1.92, 7.68, 18.79], [0.0, 9.6, 20.1], [1.92, 7.68, 22.77], [3.83, 9.59, 24.09], [3.83, 7.69, 25.4], [1.91, 9.59, 25.37], [1.9, 7.68, 26.72], [3.81, 9.65, 27.97], [1.92, 11.53, 6.98], [3.84, 13.44, 8.34], [3.84, 11.52, 9.63], [1.91, 13.44, 9.63], [1.91, 11.52, 10.92], [0.0, 13.44, 12.22], [1.92, 11.52, 14.89], [0.0, 13.44, 16.2], [0.0, 11.52, 17.5], [1.92, 13.44, 17.5], [1.92, 11.52, 18.79], [0.0, 13.44, 20.1], [1.92, 11.52, 22.77], [0.0, 13.45, 24.09], [3.84, 11.52, 25.34], [1.92, 13.46, 25.36], [1.92, 11.53, 26.62], [0.02, 13.39, 27.95], [2.82, 7.24, 41.02], [0.91, 8.5, 39.93], [0.24, 10.93, 40.06], [1.5, 8.45, 37.47], [3.68, 10.58, 37.35], [1.7, 12.44, 37.13], [3.43, 10.22, 34.62], [1.49, 12.1, 34.4], [3.63, 6.74, 34.32], [1.03, 11.77, 31.64], [0.29, 14.16, 31.84], [1.76, 7.88, 30.77], [0.9, 14.92, 41.02], [2.83, 0.82, 39.93], [2.16, 3.24, 40.06], [3.42, 0.77, 37.47], [1.76, 2.89, 37.35], [3.62, 4.76, 37.13], [1.66, 2.51, 34.54], [3.59, 4.23, 34.31], [3.6, 14.18, 34.3], [3.6, 4.1, 31.55], [3.67, 6.58, 31.8], [2.2, 0.16, 30.87]], "relaxed_positions_A": [[1.92, 0.0, 6.98], [3.84, 1.92, 8.34], [3.84, 0.0, 9.63], [1.91, 1.92, 9.63], [1.91, 0.0, 10.92], [0.0, 1.92, 12.22], [1.92, 0.0, 14.89], [0.0, 1.92, 16.2], [0.0, 0.0, 17.5], [1.92, 1.92, 17.5], [1.92, 0.0, 18.79], [0.0, 1.92, 20.1], [1.92, 0.0, 22.77], [0.01, 1.91, 24.07], [0.01, 15.36, 25.37], [1.93, 1.91, 25.36], [1.94, 15.35, 26.67], [0.03, 1.94, 27.96], [1.92, 3.84, 6.98], [3.84, 5.76, 8.34], [3.84, 3.84, 9.63], [1.91, 5.76, 9.63], [1.91, 3.84, 10.92], [0.0, 5.76, 12.22], [1.92, 3.84, 14.89], [0.0, 5.76, 16.2], [0.0, 3.84, 17.5], [1.92, 5.76, 17.5], [1.92, 3.84, 18.79], [0.0, 5.76, 20.1], [1.92, 3.84, 22.77], [3.84, 5.77, 24.08], [0.01, 3.83, 25.34], [1.92, 5.77, 25.36], [1.93, 3.84, 26.6], [3.84, 5.74, 27.93], [1.92, 7.69, 6.98], [3.84, 9.6, 8.34], [3.84, 7.68, 9.63], [1.91, 9.6, 9.63], [1.91, 7.68, 10.92], [0.0, 9.6, 12.22], [1.92, 7.68, 14.89], [0.0, 9.6, 16.2], [0.0, 7.68, 17.5], [1.92, 9.6, 17.5], [1.92, 7.68, 18.79], [0.0, 9.6, 20.1], [1.92, 7.68, 22.77], [3.84, 9.6, 24.08], [3.84, 7.69, 25.38], [1.91, 9.6, 25.36], [1.91, 7.69, 26.67], [3.82, 9.64, 27.97], [1.92, 11.53, 6.98], [3.84, 13.44, 8.34], [3.84, 11.52, 9.63], [1.91, 13.44, 9.63], [1.91, 11.52, 10.92], [0.0, 13.44, 12.22], [1.92, 11.52, 14.89], [0.0, 13.44, 16.2], [0.0, 11.52, 17.5], [1.92, 13.44, 17.5], [1.92, 11.52, 18.79], [0.0, 13.44, 20.1], [1.92, 11.52, 22.77], [0.0, 13.44, 24.07], [3.84, 11.52, 25.35], [1.93, 13.45, 25.36], [1.92, 11.53, 26.63], [0.02, 13.42, 27.98], [2.72, 7.43, 41.16], [0.8, 8.69, 40.07], [0.13, 11.11, 40.2], [1.4, 8.63, 37.61], [3.58, 10.76, 37.5], [1.59, 12.62, 37.27], [3.46, 10.33, 34.81], [1.55, 12.21, 34.53], [3.62, 6.37, 34.38], [0.99, 11.81, 31.83], [0.27, 14.19, 31.96], [1.76, 7.95, 30.87], [0.8, 15.11, 41.16], [2.72, 1.0, 40.07], [2.05, 3.43, 40.2], [3.32, 0.95, 37.61], [1.66, 3.08, 37.5], [3.51, 4.94, 37.27], [1.59, 2.51, 34.54], [3.52, 3.98, 33.66], [3.58, 14.24, 34.44], [3.59, 4.14, 31.17], [3.68, 6.59, 31.81], [2.19, 0.17, 30.97]], "largest_force_eV_per_A": 0.02}, "notes_on_the_results": {"warnings": ["The joined cell has rearranged, moving an atom of Si in SiTe₂ by 1.8 Å, and another search could end elsewhere.", "Alone, the slab of SiTe₂ has rearranged, moving an atom of Si by 2.0 Å, much as in the joined cell. Its bare levels are that slab's, and the work is measured against it.", "In the joined cell, through much of the slab of SiTe₂, some distances between neighbours have changed by about 0.4 Å beyond any strain, so it may no longer have the structure that is named."]}, "run_times": ["structure search with the learned potential PET-MAD and D3 (96 atoms): 170 s on 16 vCPUs (AMD EPYC).", "r²SCAN+rVV10 potentials and edges of a bulk crystal in our DFT code (6 atoms): 5 s on 16 vCPUs (AMD EPYC).", "HSE06 band edges of a bulk crystal in our DFT code (6 atoms): 5 s on 16 vCPUs (AMD EPYC).", "r²SCAN+rVV10 relaxation of a slab in our DFT code, 3 runs (24 to 96 atoms): 22 to 386 s each on 16 vCPUs (AMD EPYC, Intel Xeon).", "r²SCAN+rVV10 single point of a slab in our DFT code, 3 runs (24 to 96 atoms): 29 to 115 s each on 16 vCPUs (Intel Xeon)."]}